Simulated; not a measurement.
{"series": "Adsorption of the compounds MCl4 on fluorinated bixbyite In₂O₃(111), with 3.4 bridging F per nm², beyond DFT", "what_changes": "the central atom M", "about": "These values are gathered from the members' own records, and the series may have further members that aren't given here. A pair of members is compared in the methods that have both. The methods disagree on it if two put it in opposite orders, each by more than any stated margin, and it's otherwise too close to tell if one is within that margin. Signs are counted likewise. A percentage is null where the mean size is within the margin. Agreement between methods doesn't show that they're right.", "quantities": [{"quantity": "adsorption energy, in eV", "methods_and_checks": ["Plane-wave PAW DFT, with one adsorbate in a periodic slab's cell. A learned potential proposed the poses, r²SCAN+rVV10 relaxed the best, and the other functionals took its lowest structure, which they relaxed again on metals and left as it was elsewhere, so another form may be lower in them. Each value is for the lowest structure found in which the adsorbate stays whole, counted from the clean slab and the free adsorbate, and is negative for binding. A member that reacted in every start, or in effect in its lowest structure, is missing. Reactions weren't searched for and no barrier was calculated, so a member with no remark on a lower product may be only metastable too. Members can also differ in their cell, as each one's coverage shows, and unlike surfaces in their slab's thickness and in how fully they're ended. The methods beyond DFT are single points on r²SCAN+rVV10's structures. The RPA takes the whole slab and PBEsol's orbitals, and rSE adds renormalised single excitations. A CCSD(T)-corrected value is RPA+rSE's on the slab, or failing that r²SCAN+rVV10's, plus CCSD(T)'s difference from it on a capped cluster."], "members": [{"member": "SiCl4", "note": "0.6 per nm²; Si bonded to the surface's F at 1.64 Å, with 2 In–F bonds of the slab opened; the search also met a lower product of a reaction, at -1.98 eV in r²SCAN+rVV10; in r²SCAN+rVV10 its class is unchecked against measurements; in RPA+rSE its class is unchecked against measurements", "RPA+rSE": -0.88, "RPA": -0.72, "r²SCAN+rVV10": -1.08, "rev-vdW-DF2": -0.68, "RPBE-D3": -0.37, "HSE06-D3": -1.17, "ωB97M-V": -1.09}, {"member": "TiCl4", "note": "0.6 per nm²; Ti bonded to the surface's O at 1.93 Å, with 2 In–O and 3 In–F bonds of the slab opened; in r²SCAN+rVV10 its class is unchecked against measurements; in RPA+rSE its class is unchecked against measurements", "RPA+rSE": -2.23, "RPA": -1.86, "r²SCAN+rVV10": -2.18, "rev-vdW-DF2": -1.55, "RPBE-D3": -1.3, "HSE06-D3": -2.39, "ωB97M-V": -2.21}, {"member": "HfCl4", "note": "0.6 per nm²; Hf bonded to the surface's F at 1.99 Å, with 1 In–O and 1 In–F bonds of the slab opened; in r²SCAN+rVV10 its class is unchecked against measurements; in RPA+rSE its class is unchecked against measurements", "RPA+rSE": -2.72, "RPA": -2.49, "r²SCAN+rVV10": -2.79, "rev-vdW-DF2": -2.15, "RPBE-D3": -1.79, "HSE06-D3": -2.93, "ωB97M-V": -2.92}], "agreement": {"margin": 0.05, "all methods": {"on_each_member's_sign": {"agree": 3, "disagree": 0}, "on_each_pair's_order": {"agree": 3, "disagree": 0}}, "RPA against RPA+rSE": {"on_each_member's_sign": {"agree": 3, "disagree": 0}, "on_each_pair's_order": {"agree": 3, "disagree": 0}, "mean_difference": 0.253, "mean_absolute_difference_as_percent_of_the_mean_size": 13.0, "mean_absolute_difference_in_changes_between_members_as_percent_of_their_mean_size": 11.4}, "r²SCAN+rVV10 against RPA+rSE": {"on_each_member's_sign": {"agree": 3, "disagree": 0}, "on_each_pair's_order": {"agree": 3, "disagree": 0}, "mean_difference": -0.0733, "mean_absolute_difference_as_percent_of_the_mean_size": 5.5, "mean_absolute_difference_in_changes_between_members_as_percent_of_their_mean_size": 13.6}, "rev-vdW-DF2 against RPA+rSE": {"on_each_member's_sign": {"agree": 3, "disagree": 0}, "on_each_pair's_order": {"agree": 3, "disagree": 0}, "mean_difference": 0.483, "mean_absolute_difference_as_percent_of_the_mean_size": 24.9, "mean_absolute_difference_in_changes_between_members_as_percent_of_their_mean_size": 26.1}, "RPBE-D3 against RPA+rSE": {"on_each_member's_sign": {"agree": 3, "disagree": 0}, "on_each_pair's_order": {"agree": 3, "disagree": 0}, "mean_difference": 0.79, "mean_absolute_difference_as_percent_of_the_mean_size": 40.7, "mean_absolute_difference_in_changes_between_members_as_percent_of_their_mean_size": 22.8}, "HSE06-D3 against RPA+rSE": {"on_each_member's_sign": {"agree": 3, "disagree": 0}, "on_each_pair's_order": {"agree": 3, "disagree": 0}, "mean_difference": -0.22, "mean_absolute_difference_as_percent_of_the_mean_size": 11.3, "mean_absolute_difference_in_changes_between_members_as_percent_of_their_mean_size": 7.1}, "ωB97M-V against RPA+rSE": {"on_each_member's_sign": {"agree": 3, "disagree": 0}, "on_each_pair's_order": {"agree": 3, "disagree": 0}, "mean_difference": -0.13, "mean_absolute_difference_as_percent_of_the_mean_size": 7.4, "mean_absolute_difference_in_changes_between_members_as_percent_of_their_mean_size": 12.5}}}]}